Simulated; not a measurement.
{"title": "H dissolved in CoSi₂, between its sites and at its vacancies", "series": ["H in silicides, at vacancies", "H in silicides, between the sites", "Light impurities in CoSi₂, at Co vacancies", "Light impurities in CoSi₂, at Si vacancies", "Light impurities in CoSi₂, between the sites"], "method": "Plane-wave PAW DFT in VASP 6.6.1, in a neutral periodic cell of the ideal crystal, of fixed size, with no spin–orbit coupling. The supercells have no spin, though PBEsol tested the guest's main structures for a moment. The learned potentials PET-OMat-S 1.0 and PET-MAD-S 1.6 proposed structures and shaped the optimiser's steps, and give none of the values. r²SCAN relaxed them with quicker settings: a coarse 2×2×2 k-mesh, a smearing of 0.2 eV, a cutoff of 400 eV, and softer PAW datasets, some with fewer semicore shells. Those also gave the guest's force constants, by central differences with the host held still. Its final energies are single points at 500 eV, with the recommended or harder datasets, on a 4×4×4 mesh in the coarse mesh's density (Harris's energy), extrapolated from a smearing of 0.1 eV to none. For those each structure was given any symmetry that it had within 0.1 Å, and stretched to those datasets' lattice, which was relaxed at 800 eV. r²SCAN+rVV10, PBEsol and RPBE gave single points at those structures on the coarse mesh, stretched to each one's own lattice (for r²SCAN+rVV10 only to first order, by the pressure), and take r²SCAN's correction for the mesh and its force constants. Each relaxed its own gases and elements.", "search": "Each potential relaxed the guest from starts all over the crystal and within 2.8 Å of each vacancy, and shook the lowest forms. Forms with a neighbour of another element in the vacancy, and the guest at that neighbour's site, were also sought. r²SCAN screened the unlike low ones by single points, and relaxed the likeliest. A lower form can be missed, and the guest meets no other defect or guest. Twenty random cases were searched again, harder and from another seed but with the same potentials. They gave no lower interstitial, and one trap that was 0.04 eV lower. ", "definitions": "A solution energy is that of putting one guest atom in the crystal, in the lowest form found, and is positive where that costs energy. It's static unless it has the zero-point energies, of the guest and the gas alone. At a vacancy the guest may take the empty site or lie beside it, and the removed atom joins its own pure element (hexagonal close-packed Co; diamond-cubic Si), so those energies are lower in a crystal that is poor in that element, and the sites are not for one equilibrium. A binding energy is that gained when an interstitial guest meets a vacancy that is already there. A solubility is the guests per host atom in equilibrium with 1 bar of each named gas, for an ideal gas and guests that don't meet. Above about −2 it only says how far the guest's activity must fall for the solution to be dilute, and any compound that the guest forms with the host would cap it. Values at a temperature count the guest's own harmonic vibrations and its equivalent places, but not the host's vibrations, expansion, melting or changes of phase, which can be worth a decade or two. A relaxation volume is the defect's swelling of the crystal at a fixed shape: the rise in the cell's pressure times its volume, over the bulk modulus for an even scaling of the perfect crystal. A free crystal's can differ much where the crystal is anisotropic or its atoms shift under pressure, and a small one even in sign. The strain energy is roughly what the even swelling would release, and hasn't been taken off.", "known_errors": "We found no sound measurement for this sort of guest and host, so these values are unchecked. In tests, a still finer mesh moved solution and binding energies by up to 0.07 eV (6%) in eight cases, harder datasets at 600 eV by up to 0.04 eV (1%) in six, and a self-consistent density moved five solution energies by up to 0.03 eV (1%). Seventeen metals' vacancies were within 3% of a second program's. The fine mesh's own correction can be 0.6 eV (20 to 60%), so the other methods, which borrow it, aren't wholly independent. The cell's size wasn't tested. Relaxation volumes come from the coarse mesh, and were up to 12% off for five interstitials, and probably about 20% for copper's vacancy, though one doubtful test gave 50%.", "host": {"name": "CoSi₂", "structure": "fluorite", "space_group": "Fm-3m (225)", "r²SCAN lattice constants, Å": [5.314, 5.314, 5.314], "r²SCAN bulk modulus, under a uniform stretch with no relaxation, GPa": 198, "supercell": "192 sites, about 15 Å or more from their images", "formation energy, eV per atom": {"r²SCAN": -0.42, "r²SCAN+rVV10": -0.43, "PBEsol": -0.58, "RPBE": -0.42}, "r²SCAN mean Bader charges, e": {"Co": -1.23, "Si": 0.62}}, "forms": {"as an interstitial": {"solution energy, eV": {"from H₂ gas": {"static": {"r²SCAN": 0.91, "r²SCAN+rVV10": 0.87, "PBEsol": 0.67, "RPBE": 0.98}, "with zero-point energies": {"r²SCAN": 0.98, "r²SCAN+rVV10": 0.94, "PBEsol": 0.75, "RPBE": 1.05}}}, "agreement": "r²SCAN, r²SCAN+rVV10, PBEsol and RPBE put the static solution energy from H₂ gas from 0.67 to 0.98 eV, a spread of 34% of r²SCAN's value.", "log₁₀ of the solubility in this form": {"under H₂": {"100 °C": {"r²SCAN": -15.7, "r²SCAN+rVV10": -15.1, "PBEsol": -12.5, "RPBE": -16.7}, "400 °C": {"r²SCAN": -10.0, "r²SCAN+rVV10": -9.7, "PBEsol": -8.3, "RPBE": -10.5}, "800 °C": {"r²SCAN": -7.3, "r²SCAN+rVV10": -7.1, "PBEsol": -6.3, "RPBE": -7.6}}}, "r²SCAN's lowest form": {"form": "The guest lies 1.57 Å from the nearest site, which is one of Co.", "guest's nearest atoms' distances, Å": {"Co": [1.46]}, "guest's Bader charge, e": -0.3, "guest's Bader volume, Å³": 3.7, "quanta of the guest's vibrations, meV": [76, 76, 262], "relaxation volume, Å³": 2.3, "strain energy of the fixed cell, eV": 0.0, "atoms around the guest (x y z from it, Å)": "Co 0.00 1.46 0.00; Si -1.40 0.22 1.40; Si 1.40 0.22 1.40; Si -1.40 0.22 -1.40; Si 1.40 0.22 -1.40; Co -2.68 -1.08 0.00; Co 0.00 -1.08 2.68; Co 0.00 -1.08 -2.68; Co 2.68 -1.08 0.00; Si -1.33 -2.41 -1.33; Si 1.33 -2.41 1.33; Si 1.33 -2.41 -1.33; Si -1.33 -2.41 1.33; Si -1.32 2.87 1.32; Si 1.32 2.87 1.32; Si -1.32 2.87 -1.32; Si 1.32 2.87 -1.32"}, "other low forms": [{"static energy over that form, eV": {"r²SCAN": 0.17, "r²SCAN+rVV10": 0.18, "PBEsol": 0.28, "RPBE": 0.18}, "in r²SCAN": {"form": "The guest lies 1.33 Å from the nearest site, which is one of Si.", "guest's nearest atoms' distances, Å": {"Si": [1.63, 1.63], "Co": [1.75, 1.75]}, "guest's Bader charge, e": -0.63, "guest's Bader volume, Å³": 4.4, "quanta of the guest's vibrations, meV": [45, 67, 238], "relaxation volume, Å³": 3.5, "strain energy of the fixed cell, eV": 0.0, "atoms around the guest (x y z from it, Å)": "Si 0.00 -1.63 0.00; Si 0.00 1.63 0.00; Co -1.24 0.00 1.24; Co 1.24 0.00 -1.24; Si 0.02 1.35 2.64; Si -2.64 1.35 -0.02; Si 2.64 -1.35 0.02; Si -0.02 -1.35 -2.64; Si 2.64 1.35 0.02; Si -0.02 1.35 -2.64; Si 0.02 -1.35 2.64; Si -2.64 -1.35 -0.02; Co -1.35 -2.73 -1.35; Co 1.35 -2.73 1.35; Co 1.35 2.73 1.35; Co -1.35 2.73 -1.35"}}]}, "at the Co vacancy": {"lone vacancy's formation energy, eV": {"r²SCAN": 2.1, "r²SCAN+rVV10": 2.1, "PBEsol": 2.3, "RPBE": 2.07}, "solution energy, with the making of the vacancy, eV": {"from H₂ gas": {"static": {"r²SCAN": 2.61, "r²SCAN+rVV10": 2.58, "PBEsol": 2.66, "RPBE": 2.7}, "with zero-point energies": {"r²SCAN": 2.63, "r²SCAN+rVV10": 2.61, "PBEsol": 2.69, "RPBE": 2.73}}}, "binding energy, eV": {"static": {"r²SCAN": 0.4, "r²SCAN+rVV10": 0.39, "PBEsol": 0.31, "RPBE": 0.35}, "with zero-point energies": {"r²SCAN": 0.45, "r²SCAN+rVV10": 0.44, "PBEsol": 0.35, "RPBE": 0.39}}, "agreement": "r²SCAN, r²SCAN+rVV10, PBEsol and RPBE put the static binding energy from 0.31 to 0.40 eV, a spread of 23% of r²SCAN's value.", "log₁₀ of the vacancies per host atom that would trap half of the guests": {"100 °C": {"r²SCAN": -6.8, "r²SCAN+rVV10": -6.7, "PBEsol": -5.6, "RPBE": -6.1}, "400 °C": {"r²SCAN": -4.1, "r²SCAN+rVV10": -4.0, "PBEsol": -3.5, "RPBE": -3.7}, "800 °C": {"r²SCAN": -2.8, "r²SCAN+rVV10": -2.8, "PBEsol": -2.5, "RPBE": -2.6}}, "in r²SCAN": {"form": "The guest lies 0.91 Å from the nearest site, which is one of Co. Site with no atom of its own within 0.7 Å: Co (0.9 Å from the guest).", "guest's nearest atoms' distances, Å": {"Si": [1.7, 1.7]}, "guest's Bader charge, e": -0.72, "guest's Bader volume, Å³": 6.0, "quanta of the guest's vibrations, meV": [56, 117, 147], "relaxation volume, Å³": -1.3, "strain energy of the fixed cell, eV": 0.0, "atoms around the guest (x y z from it, Å)": "Si -1.33 -0.80 0.70; Si 1.33 -0.80 0.70; Si 1.36 1.97 0.64; Si -1.36 1.97 0.64; Si 1.35 -0.74 -2.07; Si -1.35 -0.74 -2.07; Co 0.00 -2.10 2.00; Si -1.30 1.89 -1.99; Si 1.30 1.89 -1.99; Co 2.60 0.59 1.92; Co -2.60 0.59 1.92; Co 2.59 -2.02 -0.70; Co -2.59 -2.02 -0.70"}}, "at the Si vacancy": {"lone vacancy's formation energy, eV": {"r²SCAN": 2.34, "r²SCAN+rVV10": 2.45, "PBEsol": 2.59, "RPBE": 2.0}, "solution energy, with the making of the vacancy, eV": {"from H₂ gas": {"static": {"r²SCAN": 2.33, "r²SCAN+rVV10": 2.39, "PBEsol": 2.44, "RPBE": 2.2}, "with zero-point energies": {"r²SCAN": 2.36, "r²SCAN+rVV10": 2.42, "PBEsol": 2.48, "RPBE": 2.23}}}, "binding energy, eV": {"static": {"r²SCAN": 0.92, "r²SCAN+rVV10": 0.93, "PBEsol": 0.81, "RPBE": 0.77}, "with zero-point energies": {"r²SCAN": 0.96, "r²SCAN+rVV10": 0.97, "PBEsol": 0.86, "RPBE": 0.82}}, "agreement": "r²SCAN, r²SCAN+rVV10, PBEsol and RPBE put the static binding energy from 0.77 to 0.93 eV, a spread of 17% of r²SCAN's value.", "log₁₀ of the vacancies per host atom that would trap half of the guests": {"100 °C": {"r²SCAN": -13.5, "r²SCAN+rVV10": -13.6, "PBEsol": -12.1, "RPBE": -11.5}, "400 °C": {"r²SCAN": -7.7, "r²SCAN+rVV10": -7.7, "PBEsol": -6.9, "RPBE": -6.6}, "800 °C": {"r²SCAN": -4.9, "r²SCAN+rVV10": -5.0, "PBEsol": -4.5, "RPBE": -4.3}}, "in r²SCAN": {"form": "The guest lies 1.06 Å from the nearest site, which is one of Si. Site with no atom of its own within 0.7 Å: Si (1.1 Å from the guest).", "guest's nearest atoms' distances, Å": {"Si": [1.7], "Co": [1.73, 1.73]}, "guest's Bader charge, e": -0.42, "guest's Bader volume, Å³": 5.2, "quanta of the guest's vibrations, meV": [53, 131, 141], "relaxation volume, Å³": -4.4, "strain energy of the fixed cell, eV": 0.0, "atoms around the guest (x y z from it, Å)": "Si -1.70 0.00 0.00; Co -0.15 -1.22 -1.22; Co -0.15 1.22 1.22; Co 2.31 -1.25 1.25; Co 2.31 1.25 -1.25; Si 1.07 2.72 0.00; Si 1.07 0.00 -2.72; Si 1.07 0.00 2.72; Si 1.07 -2.72 0.00; Si -1.58 0.01 -2.64; Si -1.58 2.64 -0.01; Si -1.58 -2.64 0.01; Si -1.58 -0.01 2.64; Co -2.94 1.33 -1.33; Co -2.94 -1.33 1.33"}}}, "run_times": ["a perfect crystal, relaxed in r²SCAN in VASP, 4 runs (2 to 3 atoms): 62 to 189 s each on 32 vCPUs (AMD EPYC, Intel Xeon).", "a perfect crystal, relaxed in PBEsol in VASP, 3 runs (2 to 3 atoms): 34 to 140 s each on 32 vCPUs (AMD EPYC).", "a perfect crystal, relaxed in RPBE in VASP, 3 runs (2 to 3 atoms): 33 to 172 s each on 32 vCPUs (AMD EPYC, Intel Xeon).", "a perfect crystal, relaxed in r²SCAN+rVV10 in VASP, 3 runs (2 to 3 atoms): 77 to 237 s each on 32 vCPUs (AMD EPYC, Intel Xeon).", "a reference gas, relaxed in r²SCAN in VASP, with its vibrations (2 atoms): 197 s on 16 vCPUs (AMD EPYC).", "a reference gas, relaxed in PBEsol in VASP, with its vibrations (2 atoms): 195 s on 16 vCPUs (AMD EPYC).", "a reference gas, relaxed in RPBE in VASP, with its vibrations (2 atoms): 90 s on 16 vCPUs (AMD EPYC).", "a reference gas, relaxed in r²SCAN+rVV10 in VASP, with its vibrations (2 atoms): 550 s on 16 vCPUs (AMD EPYC).", "single points in r²SCAN and r²SCAN+rVV10 in VASP, with Bader charges by critic2, and r²SCAN's levels on the fine mesh, 8 runs (191 to 193 atoms): 5,334 to 11,697 s each on 32 vCPUs (AMD EPYC, Intel Xeon).", "a PBEsol single point in VASP, on the coarse mesh, 8 runs (191 to 193 atoms): 1,694 to 3,144 s each on 16 vCPUs (AMD EPYC, Intel Xeon).", "a RPBE single point in VASP, on the coarse mesh, 8 runs (191 to 193 atoms): 2,018 to 3,711 s each on 16 vCPUs (AMD EPYC).", "a search for forms and paths with the learned potential PET-OMat-S 1.0, which only proposes structures (193 atoms): 1,300 s on 8 vCPUs (AMD EPYC).", "a search with a learned potential, with no result as it ran out of memory, 3 runs: 59 to 62 s each on 8 vCPUs (AMD EPYC).", "a search for forms and paths with the learned potential PET-MAD-S 1.6, which only proposes structures (193 atoms): 1,345 s on 32 vCPUs (Intel Xeon).", "the choice of the next runs, with any further paths from the learned potential PET-OMat-S 1.0, 11 runs: 3 to 152 s each on 4 vCPUs (AMD EPYC, Intel Xeon).", "a r²SCAN single point in VASP, to screen a proposed structure, 41 runs (191 to 193 atoms): 1,728 to 9,329 s each on 16 vCPUs (AMD EPYC, Intel Xeon).", "a r²SCAN relaxation in VASP, with the guest's force constants, 9 runs (192 to 193 atoms): 2,865 to 8,889 s each on 32 vCPUs (AMD EPYC, Intel Xeon).", "a r²SCAN search for a saddle in VASP, with the guest's force constants and a descent to its ends, 7 runs (193 atoms): 4,926 to 21,295 s each on 32 vCPUs (AMD EPYC, Intel Xeon).", "PBEsol single points in VASP, with and without spin, 4 runs (192 to 193 atoms): 4,126 to 7,973 s each on 16 vCPUs (AMD EPYC, Intel Xeon).", "a search with a learned potential, with no result as it ran out of memory, 2 runs: 82 to 89 s each on 4 vCPUs (AMD EPYC).", "a search for single sites' forms with the learned potential PET-MAD-S 1.6, which only proposes structures, 2 runs (191 atoms): 384 to 643 s each on 16 vCPUs (Intel Xeon).", "a search for single sites' forms with the learned potential PET-OMat-S 1.0, which only proposes structures, 2 runs (191 atoms): 267 to 574 s each on 4 vCPUs (AMD EPYC).", "a r²SCAN relaxation in VASP, 2 runs (191 atoms): 3,401 to 6,177 s each on 32 vCPUs (AMD EPYC).", "a search for the guest's forms at a vacancy with the learned potential PET-OMat-S 1.0, which only proposes structures, 4 runs (192 atoms): 257 to 630 s each on 8 vCPUs (AMD EPYC, Intel Xeon).", "a search for the guest's forms at a vacancy with the learned potential PET-MAD-S 1.6, which only proposes structures, 2 runs (192 atoms): 355 to 404 s each on 32 vCPUs (AMD EPYC, Intel Xeon)."]}